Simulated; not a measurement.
{"subject": "Segregation of Rh to the Σ9 (114)[1-10] symmetric tilt boundary of Mo (bcc)", "series": ["Guests at the Σ9 (114)[1-10] symmetric tilt boundary of Mo (bcc), in which the guest changes", "Rh at the grain boundaries of Mo (bcc), in which the boundary changes", "Rh at the Σ9 (114)[1-10] symmetric tilt boundary of bcc metals, in which the host changes"], "method": "Plane-wave PAW r²SCAN, at a cutoff of 450 eV, with no spin–orbit coupling, zero-point energy or entropy. The periodic cell has 144 sites and one guest for every 0.84 nm² of the boundary, 8.9 Å from its images. Its size is fixed, and its second boundary, whose atoms are held, is 13.6 Å away. The learned potential PET-MAD proposed forms at the boundary from 25 starts. r²SCAN relaxed 6 of those forms, mostly the likeliest to be lowest. The perfect crystal, in a cell of 128 sites, was searched likewise. The starts had the guest both on sites and in holes, and an atom that it replaces goes to the perfect crystal. A guest beside a vacancy wasn't tried, and a large one may lie lower there. Relaxations ran to 0.015 eV/Å, looser than the program's default, on 5 k-points with a Gaussian smearing of 0.25 eV. Each energy is a single point on 24 k-points, at a smearing of 0.15 eV, with a search for lower electronic states, extrapolated to no smearing. In those the program solves a few k-points and interpolates to the rest, which isn't its default, and the search's trials take a coarser mesh. The other cells' meshes are about as dense. The other methods are such single points on r²SCAN's lowest structures, scaled to their own volume of Mo: PBEsol (360 eV, lengths × 0.9932) and RPBE (360 eV, lengths × 1.008). Neighbours are an element's atoms up to 1.25 times as far as its nearest. A segregation energy is a form's energy less that of the guest's lowest form in the perfect crystal, so a negative one means that the boundary binds it. Whether the guest would dissolve or precipitate isn't tested.", "known_errors": "In our tests on 14 cases in metals, twice the area moved the lowest segregation energy by 0.04 eV on average (6% of the mean size, and at most 0.20 eV), and the change in the work of separation by 0.05 eV on average (5% of the mean size, and at most 0.39 eV). Harder searches on other potentials found a form over 0.05 eV lower, in the bulk or at the boundary, in none of 40 random cases, and on the faces in 1 of 40.", "lab_check": "This sort missed its lab check, of segregation energies in metals. Differences between guests' enthalpies in one metal were off by 0.43 eV, or 139% of their measured size. The median of three of our higher-energy boundaries stood for a polycrystal. Ours is the lowest site's energy at 0 K, while a measurement is made hot, and averages over many sites.", "clean_boundary": {"method": "r²SCAN", "crystal": "bcc", "sigma": 9, "disorientation_deg": 38.94, "energy_J_m2": 2.092, "excess_volume_A": 0.28, "work_of_separation_J_m2": 4.62, "roomiest_hole_radius_A": 2.16, "roomiest_hole_radius_in_the_bulk_A": 1.76, "repeat_in_coincidence_cells": 1, "found_by": "A search of 4,079 trials on interatomic potentials, ranked by the learned PET-MAD, varied the grains' slide, the boundary's number of atoms and its repeat, at the crystal's composition. r²SCAN relaxed the lowest candidates, and this is the lowest of those that ended soundly, or the simplest that ties with it."}, "in_the_perfect_crystal": [{"form": "in place of Mo", "r²SCAN": {"site_without_the_guest": {"neighbours": "14 Mo at a mean 2.91 Å", "Voronoi_volume_A3": 15.6}, "guest_to_neighbours_A": {"Mo": [2.76, 2.76, 2.76, 2.76, 2.76, 2.76, 2.76, 2.77, 3.1, 3.1, 3.1, 3.1, 3.11, 3.11]}, "guest_Voronoi_volume_A3": 15.9, "largest_move_of_the_host_A": 0.05, "guest_Bader_charge_e": -0.96}}], "at_the_boundary": [{"form": "in place of Mo, on the plane (the tightest site)", "such_places_per_nm2": 4.75, "r²SCAN": {"site_without_the_guest": {"neighbours": "11 Mo at a mean 2.78 Å", "Voronoi_volume_A3": 15.1}, "guest_to_neighbours_A": {"Mo": [2.51, 2.56, 2.67, 2.67, 2.68, 2.68, 2.72, 2.92, 2.93, 2.96, 2.96]}, "guest_Voronoi_volume_A3": 14.8, "largest_move_of_the_host_A": 0.12, "guest_Bader_charge_e": -1.17, "segregation_energy_eV": -1.34}}, {"form": "in place of Mo, 1.3 Å from the plane", "such_places_per_nm2": 4.75, "r²SCAN": {"site_without_the_guest": {"neighbours": "11 Mo at a mean 2.84 Å", "Voronoi_volume_A3": 16.3}, "guest_to_neighbours_A": {"Mo": [2.57, 2.66, 2.66, 2.68, 2.71, 2.71, 2.71, 3.02, 3.03, 3.06, 3.06]}, "guest_Voronoi_volume_A3": 16.0, "largest_move_of_the_host_A": 0.11, "guest_Bader_charge_e": -1.04, "segregation_energy_eV": -0.91}}, {"form": "in place of Mo, 1.5 Å from the plane", "such_places_per_nm2": 4.75, "r²SCAN": {"site_without_the_guest": {"neighbours": "13 Mo at a mean 2.89 Å", "Voronoi_volume_A3": 15.7}, "guest_to_neighbours_A": {"Mo": [2.57, 2.68, 2.68, 2.71, 2.71, 2.71, 2.72, 2.93, 3.01, 3.03, 3.03]}, "guest_Voronoi_volume_A3": 15.8, "largest_move_of_the_host_A": 0.4, "guest_Bader_charge_e": -1.02, "segregation_energy_eV": -0.9}}, {"form": "in place of Mo, 1.9 Å from the plane", "such_places_per_nm2": 4.75, "r²SCAN": {"site_without_the_guest": {"neighbours": "9 Mo at a mean 2.82 Å", "Voronoi_volume_A3": 16.7}, "guest_to_neighbours_A": {"Mo": [2.53, 2.61, 2.68, 2.69, 2.69, 2.85, 3.03, 3.04, 3.07]}, "guest_Voronoi_volume_A3": 16.8, "largest_move_of_the_host_A": 0.12, "guest_Bader_charge_e": -0.95, "segregation_energy_eV": -0.78}}, {"form": "in place of Mo, 2.1 Å from the plane", "such_places_per_nm2": 4.75, "r²SCAN": {"site_without_the_guest": {"neighbours": "13 Mo at a mean 2.90 Å", "Voronoi_volume_A3": 16.2}, "guest_to_neighbours_A": {"Mo": [2.55, 2.61, 2.69, 2.69, 2.7, 2.83, 3.05, 3.05, 3.06]}, "guest_Voronoi_volume_A3": 16.9, "largest_move_of_the_host_A": 0.52, "guest_Bader_charge_e": -0.94, "segregation_energy_eV": -0.74}}, {"form": "in place of Mo, 0.3 Å from the plane (the roomiest site)", "such_places_per_nm2": 4.75, "r²SCAN": {"site_without_the_guest": {"neighbours": "12 Mo at a mean 3.05 Å", "Voronoi_volume_A3": 19.3}, "guest_to_neighbours_A": {"Mo": [2.68, 2.91, 2.92, 2.95, 2.96, 3.04, 3.05, 3.08, 3.09, 3.11, 3.24, 3.33, 3.34]}, "guest_Voronoi_volume_A3": 19.3, "largest_move_of_the_host_A": 0.13, "guest_Bader_charge_e": -0.64, "segregation_energy_eV": -0.66}}], "lowest_form": {"segregation_energy_eV": {"r²SCAN": -1.34, "PBEsol": -1.27, "RPBE": -1.19}, "agreement": "The methods agree on the sign. In r²SCAN, PBEsol and RPBE the boundary binds the guest. They span 0.15 eV, or 11% of the largest."}, "cohesion": {"method": "The cell is parted at the weakest cut that was found for the clean boundary (others may be as weak) by 13 Å of vacuum, with a dipole correction, and relaxed. The change in the work of separation is the guest's energy on the faces less that in its lowest form at the boundary (Rice and Wang's measure), so a positive one strengthens it and a negative one embrittles it. This is ideal brittle parting, with no plasticity, and it matters only as far as the guest gathers there. r²SCAN relaxed 4 of the potential's forms on the faces.", "lab_check": "This sort passed its lab check, of the sign of a guest's effect on cohesion in metals. Most of those measurements are loose, and the size of the change is unchecked.", "with_the_guest_in_its_lowest_form_on_or_just_under_either_face": {"form": "in place of Mo, in the outermost plane of a face", "r²SCAN": {"site_without_the_guest": {"neighbours": "5 Mo at a mean 2.65 Å"}, "guest_to_neighbours_A": {"Mo": [2.56, 2.59, 2.6, 2.6, 2.79, 3.19, 3.19]}, "largest_move_of_the_host_A": 0.13, "guest_Bader_charge_e": -0.92, "change_in_work_function_eV": 0.1, "segregation_energy_eV": -1.5}, "change_in_work_of_separation_eV_per_guest": {"r²SCAN": -0.16, "PBEsol": -0.12, "RPBE": -0.25}, "at_this_coverage": {"r²SCAN": {"J_m2": -0.03, "percent_of_the_clean_work": -0.7}}, "agreement": "The methods agree on the sign. In r²SCAN, PBEsol and RPBE it lowers the work of separation of the boundary. They span 0.13 eV, or 52% of the largest."}, "with_the_guest_left_where_that_cut_finds_it": "the same form"}, "structure": {"about": "The lowest form at the boundary, relaxed in r²SCAN, in Å, from the guest outwards. The boundary is normal to z.", "cell": [[8.912, 0.0, 0.0], [0.0, 9.452, 0.0], [0.0, 0.0, 27.294]], "atoms": "Rh 0.00 0.00 0.00; Mo 0.00 -1.52 -1.99; Mo 0.00 -1.61 2.00; Mo 2.23 0.55 1.36; Mo -2.23 0.55 1.36; Mo -2.24 0.67 -1.31; Mo 2.24 0.67 -1.31; Mo 0.00 2.71 0.11; Mo 0.00 1.16 -2.68; Mo 0.00 1.07 2.73; Mo 2.16 -2.02 0.22; Mo -2.16 -2.02 0.21; Mo 2.22 -0.96 -3.41; Mo -2.22 -0.96 -3.41; Mo 2.22 -1.05 3.46; Mo -2.23 -1.05 3.46; Mo 0.00 -4.06 -1.34; Mo 2.23 3.11 2.00; Mo -2.23 3.11 1.99; Mo 2.23 3.20 -1.99; Mo -2.23 3.20 -1.99; Mo 0.00 -4.16 1.40; Mo -4.45 0.05 0.01; Mo 0.00 -0.41 -4.92; Mo 0.00 -0.52 4.96; Mo 2.22 -3.55 -2.72; Mo -2.23 -3.55 -2.72; Mo 0.00 3.67 3.47; Mo 2.23 1.70 -4.20; Mo -2.23 1.70 -4.20; Mo 2.23 1.60 4.25; Mo -2.23 1.60 4.25; Mo 0.00 3.76 -3.42; Mo 2.22 -3.64 2.77; Mo -2.22 -3.64 2.77; Mo 4.46 -1.52 -2.01; Mo 4.45 -1.61 2.00; Mo -2.21 -4.69 0.01; Mo 2.22 -4.69 0.01; Mo 0.00 -3.03 -4.23; Mo 4.45 2.69 0.23; Mo 0.00 -3.13 4.29; Mo 4.46 1.18 -2.74; Mo 4.45 1.08 2.79; Mo 0.00 2.10 5.72; Mo 0.00 2.21 -5.68; Mo -4.46 -4.06 -1.34; Mo 4.45 -4.17 1.37; Mo 2.23 -2.51 -5.68; Mo -2.23 -2.51 -5.68; Mo 4.45 -0.41 -4.93; Mo 2.23 -2.62 5.73; Mo -2.23 -2.62 5.73; Mo 4.45 -0.52 4.97; Mo 4.45 3.68 3.46; Mo 2.22 0.10 -6.39; Mo -2.23 0.10 -6.39; Mo 4.46 3.78 -3.43; Mo 2.23 0.00 6.44; Mo -2.23 0.00 6.44; Mo 4.46 -3.02 -4.22; Mo 2.23 4.20 4.97; Mo -2.23 4.20 4.97; Mo 4.46 -3.12 4.27; Mo 2.23 4.31 -4.93; Mo -2.23 4.31 -4.93; Mo 0.00 -1.98 -7.19; Mo 0.00 -2.09 7.24; Mo 4.46 2.11 5.74; Mo 4.45 2.21 -5.70; Mo 0.00 -4.63 -6.39; Mo 0.00 0.63 -7.90; Mo 0.00 0.53 7.94; Mo 0.00 4.72 6.44; Mo 2.23 2.74 -7.18; Mo -2.23 2.74 -7.18; Mo 2.23 2.64 7.23; Mo -2.23 2.64 7.23; Mo 4.46 -1.98 -7.19; Mo 4.45 -2.09 7.24; Mo 4.45 -4.63 -6.39; Mo -2.23 -1.46 -8.67; Mo 2.23 -1.46 -8.67; Mo -4.46 0.63 -7.90; Mo 2.23 -1.58 8.70; Mo -2.23 -1.58 8.70; Mo 4.46 0.52 7.94; Mo 4.45 4.72 6.44; Mo -2.23 -4.10 -7.90; Mo 2.23 -4.10 -7.90; Mo 0.00 3.15 8.70; Mo 0.00 3.26 -8.67; Mo 2.23 -4.20 7.95; Mo -2.23 -4.20 7.95; Mo 2.23 1.14 -9.37; Mo -2.23 1.14 -9.37; Mo 2.23 1.03 9.42; Mo -2.23 1.03 9.42; Mo 0.00 -3.59 -9.37; Mo 0.00 -3.70 9.42; Mo 0.00 -0.93 -10.16; Mo 0.00 -1.04 10.21; Mo 4.46 3.15 8.70; Mo -4.46 3.26 -8.67; Mo 4.46 -3.59 -9.37; Mo 0.00 1.67 -10.86; Mo 0.00 1.56 10.92; Mo 4.45 -3.70 9.42; Mo -2.23 3.79 -10.16; Mo 2.23 3.79 -10.16; Mo 2.23 3.69 10.21; Mo -2.23 3.69 10.21; Mo -4.46 -0.93 -10.16; Mo 4.46 -1.04 10.21; Mo -2.23 -3.06 -10.86; Mo 2.23 -3.06 -10.86; Mo -2.23 -3.16 10.92; Mo 2.23 -3.16 10.92; Mo -2.23 -0.37 -11.63; Mo 2.23 -0.37 -11.63; Mo 2.23 -0.47 11.63; Mo -2.23 -0.47 11.63; Mo -4.46 1.67 -10.86; Mo 4.46 1.56 10.92; Mo 0.00 4.26 11.63; Mo 0.00 4.36 -11.63; Mo 0.00 -2.53 -12.26; Mo 0.00 -2.64 12.31; Mo 2.23 2.20 -12.26; Mo -2.23 2.20 -12.26; Mo 2.23 2.08 12.31; Mo -2.23 2.08 12.31; Mo 4.45 4.26 11.63; Mo 4.46 4.36 -11.64; Mo 4.45 -2.53 -12.26; Mo 4.45 -2.64 12.31; Mo 0.00 0.07 -13.42; Mo 0.00 2.70 -13.64; Mo 2.23 -2.02 -13.64; Mo -2.23 -2.02 -13.64; Mo 4.45 0.07 -13.42; Mo 2.23 -4.65 -13.42; Mo -2.23 -4.65 -13.42; Mo 4.45 2.70 -13.64"}, "run_times": ["relaxations with the learned potential PET-MAD, which propose the guest's sites, 3 runs (128 to 144 atoms): 71 to 137 s each on 16 vCPUs (AMD EPYC, Intel Xeon).", "r²SCAN relaxation, 13 runs (128 to 144 atoms): 177 to 2,292 s each on 8 vCPUs (AMD EPYC, AMD EPYC 9755, Intel Xeon).", "r²SCAN single point, with a search for lower electronic states, in the DFT code, 8 runs (128 to 144 atoms): 340 to 3,986 s each on 16 vCPUs (AMD EPYC, Intel Xeon, Intel Xeon Platinum 8488C).", "PBEsol stresses of the perfect crystal, for its lattice, in the DFT code (1 atoms): 5 s on 16 vCPUs (AMD EPYC).", "PBEsol single point, with a search for lower electronic states, in the DFT code (128 atoms): 243 s on 16 vCPUs (AMD EPYC).", "PBEsol single point, with a search for lower electronic states, in the DFT code, 3 runs (128 to 144 atoms): 25 to 35 s each on one H200.", "RPBE stresses of the perfect crystal, for its lattice, in the DFT code (1 atoms): 4 s on 16 vCPUs (AMD EPYC).", "RPBE single point, with a search for lower electronic states, in the DFT code (128 atoms): 309 s on 16 vCPUs (Intel Xeon).", "RPBE single point, with a search for lower electronic states, in the DFT code (128 atoms): 15 s on one H200.", "r²SCAN single point, with a search for lower electronic states, in the DFT code (144 atoms): 48 s on one H200.", "PBEsol single point, with a search for lower electronic states, in the DFT code, 2 runs (144 atoms): 26 to 37 s each on one H100.", "RPBE single point, with a search for lower electronic states, in the DFT code, 4 runs (144 atoms): 31 to 51 s each on one H100.", "r²SCAN relaxation (144 atoms): 19 s on one H200.", "r²SCAN relaxation, 5 runs (144 to 145 atoms): 19 to 28 s each on one H100.", "r²SCAN single point, with a search for lower electronic states, in the DFT code, 3 runs (144 to 145 atoms): 96 to 107 s each on one H100."]}